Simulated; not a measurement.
{"material": "P6₄22 TaSi₂(10-11) on Cmc2₁ Si₂N₂O(110)", "family": "metals on semiconductors and insulators", "design": {"substrate": "Si2N2O", "film": "TaSi2", "fit": 1}, "method": "One abrupt interface between two stoichiometric slabs in vacuum, at 0 K, with the film strained to the substrate. Indices are on the axes of each space group's standard setting. Each crystal was relaxed beforehand in r²SCAN+rVV10 in VASP. The learned potential PET-MAD ranked its faces and endings, and with D3 chose the arrangement, and but for magnetic metals and some other magnets set the film's thinning and inner displacements and each slab's far face, which DFT holds as they are. r²SCAN+rVV10 in our DFT code (PAW, 480 eV, dipole correction) relaxed up to 6 Å on each side of the interface, and the same atoms of each slab alone, for up to three pairs of endings. The values are those of the pair with the highest work of separation less the cost of its two cuts, which is the potential's less what the bare slabs gain in DFT. Band edges are those of the unstrained bulk crystals in HSE06, plus any spin–orbit shift from r²SCAN in VASP, lined up by the atoms' potentials in each slab's middle, and followed to the interface along any field there.", "check_against_measurements": {"summary": "The barriers were compared with published measurements on 249 pairs, whatever face was measured and with a pair's two barriers related by its measured gap, and were 0.45 eV off for electrons and 0.53 for holes (root mean square), with the largest misses on wide gaps. Their differences between two substrates under one metal beat predicting none, though for electrons only narrowly without the gaps of over 5 eV, but those between two metals on one substrate didn't: they were 0.44 eV off against 0.38, though 70% of those measured at 0.2 eV or more had the right sign. The works were compared with those of 62 pairs, mostly from liquid drops on ceramics or glass and then raised by 28% (the median by which the solid metals' calculated surface energies exceed their liquids' measured surface tensions), and were 0.76 J/m² too high on average, most of all on nitrides, SiC and diamond, and their differences were worse than predicting none (1.04 against 0.54 J/m²). The dipole is unchecked. Where two metals' barriers were calculated to differ by 0.65 eV or more, the measured difference was typically a third of that, so a ranking of metals is the calculation's, and may not hold in real contacts. The 25 electron barriers that were calculated at 0.6 eV or less, with 1.5 eV or more for holes, were 0.5 eV too low on average. About a fifth of the library was added after this comparison: most of its magnets, ordered alloys and semimetals, every crystal of over 24 atoms, and those with Pr, Nd or a noble gas. Eleven electron barriers with those metals, seven of them Cr's, were then 0.77 eV off, or 0.43 without Cr on BN, which was 2.2 eV too low. Three more were stopped unfinished.", "properties": {"electron barrier": {"bar": "missed, with an error in a change of substrate of 0.63 eV, against a bar of 0.40 and 1.31 for predicting no change", "least_change_taken_as_resolved": "0.65 eV"}, "hole barrier": {"bar": "missed, with an error in a change of substrate of 0.80 eV, against a bar of 0.40 and 1.71 for predicting no change", "least_change_taken_as_resolved": "0.8 eV"}}, "failed": {"a barrier's change between two metals on one substrate": "an error of 0.44 eV, against a bar of 0.40 and 0.38 for predicting no change", "work of separation": "an error in a change of 1.04 J/m², against a bar of 0.45 and 0.54 for predicting no change"}}, "known_limit": "Against measurements of liquid metals on crystals with a gap, this method's works of separation did worse than predicting no change. They are those of ideal, clean faces, and can be many times the measured ones, above all on diamond, SiC and nitrides.", "warnings": ["Nothing tests how far the two crystals would react in time, or whether this interface could be grown. Other faces, endings or oxygen contents can give very different values."], "caution": "Some of these results are doubtful; see the notes after them.", "substrate": {"formula": "Si2N2O", "space_group": "Cmc2_1", "lattice_lengths_A": [8.874, 5.489, 4.849], "face": "(110)", "cells_in_the_ending": 1, "outer_planes_before_relaxing": "SiN, O at 0.6 Å, N at 1.2 Å, Si₂ at 1.6 Å", "on_the_relaxed_bare_face": "each element's outermost atom lies at a depth of 0.0 Å for N, 0.4 Å for Si and 0.5 Å for O", "hse06_gap_eV": 6.65, "r2scan_rvv10_gap_without_spin_orbit_coupling_eV": 5.54, "spin_orbit_coupling_included": false, "bare_ionisation_energy_eV": 7.83, "bare_electron_affinity_eV": 1.18}, "film": {"formula": "TaSi2", "space_group": "P6_422", "lattice_lengths_A": [4.767, 4.767, 6.553], "face": "(10-11)", "cells_in_the_ending": 1, "outer_planes_before_relaxing": "Si, TaSi at 0.5 Å, Ta at 1.1 Å, TaSi at 1.7 Å", "on_the_relaxed_bare_face": "each element's outermost atom lies at a depth of 0.0 Å for Si and 0.6 Å for Ta", "note": "The lattice lengths are the unstrained crystal's, and the bare levels the strained film's.", "bare_work_function_eV": 4.64}, "fit": "2 cells of TaSi₂(10-11) on 3 of Si₂N₂O(110), with [1-210] along [001], in 75.9 Å² and 192 atoms; the film is strained by +1.7% and +1.1% in the plane and −0.5% along its normal", "values": {"electron_barrier_eV": 3.8, "hole_barrier_eV": 2.85, "work_of_separation_J_per_m2": 2.01, "shortest_distance_across_A": 1.75, "interface_dipole_eV": -0.34}, "standard_errors": {"work_of_separation_J_per_m2": 0.13, "electron_barrier_eV": 0.13, "hole_barrier_eV": 0.13, "interface_dipole_eV": 0.17}, "definitions": {"electron_barrier_eV": "The substrate's conduction edge less the Fermi level.", "hole_barrier_eV": "The Fermi level less the substrate's valence edge.", "work_of_separation_J_per_m2": "The energy to part the interface into two relaxed slabs, with the film still strained.", "shortest_distance_across_A": "The shortest distance between an atom of the substrate and one of the film.", "interface_dipole_eV": "How far joining raises the film's levels against the substrate's, from where a common vacuum level puts them.", "standard_errors": "Rough allowances for tied endings, a field in a slab, charge in r²SCAN's bands or a semimetal's gap on the k-mesh. They aren't statistical, and leave out the method's own error."}, "search": ["the learned potential PET-MAD, with D3's dispersion, relaxed 96 placings of 3 pairs of endings, and has a work of separation of 2.08 J/m² for this one", "Si₂N₂O ends, before relaxing and in one cell of its face, in SiN, O at 0.6 Å, N at 1.2 Å, Si₂ at 1.6 Å", "TaSi₂ ends, before relaxing and in one cell of its face, in Si, TaSi at 0.5 Å, Ta at 1.1 Å, TaSi at 1.7 Å", "TaSi₂ is chiral, and the search may have laid it in either hand"], "other_endings": ["in the same DFT with TaSi₂ ending in Si, Si at 0.7 Å, TaSi at 1.2 Å, Ta at 1.8 Å (the cut goes through a plane of Si₂, and leaves it partly filled, with Si), which ranks 0.14 J/m² behind: electron barrier 3.55 eV, hole barrier 3.10 eV, dipole +0.01 eV and work of separation 1.76 J/m², with a bare work function of 4.74 eV for TaSi₂ and Si–N nearest across (its joined cell's furthest atom, of Si, moved 2.01 Å; less sure, for a rearranged joined cell)", "in the same DFT with TaSi₂ ending in Si₂, Si at 0.7 Å, TaSi at 1.2 Å, Ta at 1.8 Å, which ranks 0.37 J/m² behind: electron barrier 3.88 eV, hole barrier 2.77 eV, dipole −0.01 eV and work of separation 1.62 J/m², with a bare work function of 5.05 eV for TaSi₂ and Si–N nearest across (its joined cell's furthest atom, of Si, moved 0.55 Å)", "another pair of endings ties with the first, in this ranking or in the potential's alone, so its values could have come first"], "bonding": "shortest distance across 1.75 Å (Si–N, the film's atom first); contacts within 1.17 times their covalent radii and 0.7 Å of both atoms' shortest: Si–N 2.6 per nm² at 1.75–1.79 Å, Ta–N 1.3 per nm² at 2.09 Å, Ta–O 1.3 per nm² at 2.53 Å, Ta–Si 4.0 per nm² at 2.53–2.89 Å", "structure": {"cell_A": [[4.849, 0.0, 0.0], [0.0, 15.652, 0.0], [0.0, 0.0, 44.8]], "symbols": "N Si O N Si Si N O Si N N Si O N Si Si N O Si N N Si O N Si Si N O Si N N Si O N Si Si N O Si N N Si O N Si Si N O Si N N Si O N Si Si N O Si N N Si O N Si Si N O Si N N Si O N Si Si N O Si N N Si O N Si Si N O Si N N Si O N Si Si N O Si N N Si O N Si Si N O Si N N Si O N Si Si N O Si N Si Si Si Si Ta Ta Ta Si Si Si Si Si Si Ta Ta Ta Si Si Si Si Si Si Ta Ta Ta Si Si Si Si Si Si Ta Ta Ta Si Si Si Si Si Si Ta Ta Ta Si Si Si Si Si Si Ta Ta Ta Si Si Si Si Si Si Ta Ta Ta Si Si Si Si Si Si Ta Ta Ta Si Si", "substrate_atoms": 120, "positions_from_the_learned_potential_A": [[0.73, 2.26, 6.53], [2.23, 2.62, 6.95], [2.81, 4.1, 7.06], [3.18, 1.46, 7.69], [0.03, 1.68, 7.93], [2.43, 5.22, 8.21], [0.75, 0.19, 8.5], [0.22, 2.77, 9.17], [4.85, 4.31, 9.62], [3.17, 4.71, 9.68], [0.75, 4.51, 11.16], [2.42, 4.88, 11.22], [2.68, 1.17, 11.75], [3.17, 3.77, 12.31], [4.85, 4.01, 12.63], [2.42, 2.33, 12.87], [0.75, 2.56, 13.18], [0.25, 5.16, 13.74], [4.85, 1.45, 14.28], [3.17, 1.84, 14.34], [0.75, 1.61, 15.82], [2.42, 1.99, 15.88], [2.68, 3.5, 16.42], [3.17, 0.89, 16.98], [4.85, 1.12, 17.3], [2.42, 4.66, 17.53], [0.75, 4.89, 17.85], [0.25, 2.27, 18.41], [0.0, 3.78, 18.94], [3.18, 4.18, 19.01], [0.78, 3.9, 20.47], [2.44, 4.34, 20.55], [2.66, 0.66, 20.96], [3.2, 3.22, 21.64], [0.03, 3.38, 21.92], [2.46, 1.75, 22.14], [0.78, 1.94, 22.53], [0.32, 4.58, 23.01], [0.06, 0.87, 23.73], [3.23, 1.23, 23.58], [0.73, 7.48, 6.53], [2.23, 7.84, 6.95], [2.81, 9.32, 7.06], [3.18, 6.68, 7.69], [0.03, 6.9, 7.93], [2.43, 10.44, 8.21], [0.75, 5.41, 8.5], [0.22, 7.99, 9.17], [4.85, 9.53, 9.62], [3.17, 9.93, 9.68], [0.75, 9.72, 11.16], [2.42, 10.1, 11.22], [2.68, 6.39, 11.75], [3.17, 8.99, 12.31], [4.85, 9.22, 12.63], [2.42, 7.55, 12.87], [0.75, 7.78, 13.18], [0.25, 10.38, 13.74], [4.85, 6.67, 14.28], [3.17, 7.06, 14.34], [0.75, 6.82, 15.82], [2.42, 7.21, 15.88], [2.68, 8.72, 16.42], [3.17, 6.1, 16.98], [4.85, 6.34, 17.3], [2.42, 9.88, 17.53], [0.75, 10.11, 17.85], [0.25, 7.49, 18.41], [4.85, 9.0, 18.94], [3.18, 9.38, 19.0], [0.75, 9.18, 20.47], [2.42, 9.57, 20.53], [2.67, 5.85, 21.1], [3.17, 8.48, 21.64], [4.84, 8.71, 21.94], [2.44, 7.03, 22.21], [0.76, 7.24, 22.45], [0.27, 9.86, 23.05], [4.82, 6.13, 23.48], [3.18, 6.57, 23.66], [0.73, 12.69, 6.53], [2.23, 13.06, 6.95], [2.81, 14.54, 7.06], [3.18, 11.9, 7.69], [0.03, 12.12, 7.93], [2.43, 0.01, 8.21], [0.75, 10.62, 8.5], [0.22, 13.2, 9.17], [4.85, 14.75, 9.62], [3.17, 15.14, 9.68], [0.75, 14.94, 11.16], [2.42, 15.31, 11.22], [2.68, 11.61, 11.75], [3.17, 14.21, 12.31], [4.85, 14.44, 12.63], [2.42, 12.76, 12.87], [0.75, 12.99, 13.18], [0.25, 15.59, 13.74], [4.85, 11.89, 14.28], [3.17, 12.28, 14.34], [0.75, 12.04, 15.82], [2.42, 12.43, 15.88], [2.68, 13.94, 16.42], [3.17, 11.32, 16.98], [4.85, 11.55, 17.3], [2.42, 15.09, 17.53], [0.75, 15.32, 17.85], [0.25, 12.71, 18.41], [4.84, 14.22, 18.96], [3.16, 14.58, 19.01], [0.72, 14.4, 20.52], [2.41, 14.77, 20.54], [2.65, 11.11, 20.99], [3.14, 13.71, 21.69], [4.83, 13.86, 22.0], [2.37, 12.21, 22.15], [0.7, 12.4, 22.5], [0.36, 14.93, 23.27], [4.8, 11.33, 23.72], [3.11, 11.72, 23.61], [3.82, 9.09, 38.26], [3.83, 6.63, 38.27], [2.62, 12.02, 37.69], [1.37, 7.12, 37.25], [1.41, 9.73, 37.19], [0.22, 12.74, 36.61], [3.86, 7.87, 35.92], [3.82, 10.48, 36.05], [2.66, 13.42, 35.55], [1.51, 11.19, 34.92], [1.49, 8.62, 34.86], [2.61, 6.37, 34.26], [3.78, 9.35, 33.73], [3.85, 11.97, 33.72], [0.2, 7.12, 33.16], [1.42, 10.09, 32.57], [1.36, 12.71, 32.56], [2.62, 7.82, 32.05], [3.91, 13.42, 31.45], [3.91, 10.85, 31.39], [0.2, 8.63, 30.78], [1.37, 11.58, 30.28], [3.85, 6.36, 30.31], [2.61, 9.35, 29.71], [3.84, 12.31, 29.07], [1.37, 7.09, 29.13], [0.21, 10.06, 28.62], [3.92, 7.82, 28.05], [1.47, 13.14, 27.93], [2.63, 10.87, 27.2], [1.37, 6.01, 26.79], [1.45, 8.57, 26.91], [0.21, 11.56, 26.32], [3.73, 6.67, 25.69], [3.97, 9.24, 25.85], [2.47, 12.29, 25.13], [1.39, 1.27, 38.26], [1.4, 14.45, 38.27], [0.2, 4.2, 37.69], [3.79, 14.94, 37.25], [3.84, 1.9, 37.19], [2.65, 4.92, 36.61], [1.44, 0.04, 35.92], [1.4, 2.65, 36.05], [0.23, 5.59, 35.55], [3.93, 3.36, 34.92], [3.92, 0.79, 34.86], [0.18, 14.2, 34.26], [1.36, 1.53, 33.73], [1.42, 4.14, 33.72], [2.62, 14.94, 33.16], [3.84, 2.26, 32.57], [3.78, 4.89, 32.56], [0.2, 15.65, 32.05], [1.48, 5.6, 31.45], [1.48, 3.02, 31.39], [2.62, 0.8, 30.78], [3.78, 3.73, 30.31], [1.41, 14.19, 30.28], [0.19, 1.5, 29.71], [1.43, 4.48, 29.11], [3.76, 14.92, 29.11], [2.62, 2.22, 28.58], [1.5, 0.04, 27.99], [3.93, 5.21, 27.99], [0.2, 2.96, 27.36], [3.77, 13.8, 26.59], [3.89, 0.69, 26.91], [2.6, 3.73, 26.35], [1.29, 14.66, 25.69], [2.26, 1.46, 25.06], [0.21, 4.42, 25.34]], "relaxed_positions_A": [[0.73, 2.26, 6.53], [2.23, 2.62, 6.95], [2.81, 4.1, 7.06], [3.18, 1.46, 7.69], [0.03, 1.68, 7.93], [2.43, 5.22, 8.21], [0.75, 0.19, 8.5], [0.22, 2.77, 9.17], [4.85, 4.31, 9.62], [3.17, 4.71, 9.68], [0.75, 4.51, 11.16], [2.42, 4.88, 11.22], [2.68, 1.17, 11.75], [3.17, 3.77, 12.31], [4.85, 4.01, 12.63], [2.42, 2.33, 12.87], [0.75, 2.56, 13.18], [0.25, 5.16, 13.74], [4.85, 1.45, 14.28], [3.17, 1.84, 14.34], [0.75, 1.61, 15.82], [2.42, 1.99, 15.88], [2.68, 3.5, 16.42], [3.17, 0.89, 16.98], [4.85, 1.12, 17.3], [2.42, 4.66, 17.53], [0.75, 4.89, 17.85], [0.25, 2.27, 18.41], [0.0, 3.78, 18.93], [3.18, 4.18, 19.01], [0.78, 3.88, 20.46], [2.43, 4.35, 20.55], [2.65, 0.68, 20.97], [3.18, 3.23, 21.65], [0.02, 3.39, 21.92], [2.43, 1.76, 22.15], [0.74, 1.94, 22.54], [0.38, 4.61, 22.93], [0.01, 0.88, 23.76], [3.18, 1.22, 23.59], [0.73, 7.48, 6.53], [2.23, 7.84, 6.95], [2.81, 9.32, 7.06], [3.18, 6.68, 7.69], [0.03, 6.9, 7.93], [2.43, 10.44, 8.21], [0.75, 5.41, 8.5], [0.22, 7.99, 9.17], [4.85, 9.53, 9.62], [3.17, 9.93, 9.68], [0.75, 9.72, 11.16], [2.42, 10.1, 11.22], [2.68, 6.39, 11.75], [3.17, 8.99, 12.31], [4.85, 9.22, 12.63], [2.42, 7.55, 12.87], [0.75, 7.78, 13.18], [0.25, 10.38, 13.74], [4.85, 6.67, 14.28], [3.17, 7.06, 14.34], [0.75, 6.82, 15.82], [2.42, 7.21, 15.88], [2.68, 8.72, 16.42], [3.17, 6.1, 16.98], [4.85, 6.34, 17.3], [2.42, 9.88, 17.53], [0.75, 10.11, 17.85], [0.25, 7.49, 18.41], [4.85, 9.0, 18.95], [3.18, 9.39, 19.01], [0.75, 9.19, 20.48], [2.42, 9.58, 20.54], [2.67, 5.86, 21.09], [3.18, 8.49, 21.65], [4.86, 8.72, 21.96], [2.45, 7.04, 22.22], [0.78, 7.27, 22.47], [0.27, 9.87, 23.08], [4.86, 6.12, 23.48], [3.22, 6.55, 23.65], [0.73, 12.69, 6.53], [2.23, 13.06, 6.95], [2.81, 14.54, 7.06], [3.18, 11.9, 7.69], [0.03, 12.12, 7.93], [2.43, 0.01, 8.21], [0.75, 10.62, 8.5], [0.22, 13.2, 9.17], [4.85, 14.75, 9.62], [3.17, 15.14, 9.68], [0.75, 14.94, 11.16], [2.42, 15.31, 11.22], [2.68, 11.61, 11.75], [3.17, 14.21, 12.31], [4.85, 14.44, 12.63], [2.42, 12.76, 12.87], [0.75, 12.99, 13.18], [0.25, 15.59, 13.74], [4.85, 11.89, 14.28], [3.17, 12.28, 14.34], [0.75, 12.04, 15.82], [2.42, 12.43, 15.88], [2.68, 13.94, 16.42], [3.17, 11.32, 16.98], [4.85, 11.55, 17.3], [2.42, 15.09, 17.53], [0.75, 15.32, 17.85], [0.25, 12.71, 18.41], [4.84, 14.22, 18.96], [3.16, 14.58, 19.01], [0.72, 14.4, 20.53], [2.4, 14.78, 20.55], [2.65, 11.13, 21.01], [3.14, 13.73, 21.7], [4.83, 13.88, 22.01], [2.36, 12.23, 22.17], [0.69, 12.42, 22.52], [0.36, 14.94, 23.29], [4.79, 11.34, 23.74], [3.1, 11.76, 23.62], [3.83, 9.07, 38.33], [3.84, 6.6, 38.34], [2.63, 12.0, 37.76], [1.38, 7.09, 37.32], [1.42, 9.7, 37.26], [0.23, 12.72, 36.68], [3.88, 7.84, 35.99], [3.83, 10.45, 36.12], [2.67, 13.4, 35.62], [1.52, 11.17, 34.99], [1.51, 8.59, 34.94], [2.62, 6.35, 34.33], [3.8, 9.33, 33.8], [3.86, 11.94, 33.79], [0.21, 7.09, 33.23], [1.43, 10.07, 32.64], [1.37, 12.69, 32.63], [2.64, 7.8, 32.13], [3.92, 13.4, 31.52], [3.92, 10.82, 31.46], [0.21, 8.6, 30.85], [1.38, 11.55, 30.32], [3.85, 6.34, 30.36], [2.62, 9.3, 29.78], [3.86, 12.3, 29.09], [1.37, 7.09, 29.13], [0.22, 10.02, 28.67], [3.91, 7.81, 28.07], [1.49, 13.15, 27.93], [2.62, 10.85, 27.24], [1.33, 6.01, 26.79], [1.45, 8.58, 26.91], [0.22, 11.54, 26.36], [3.72, 6.62, 25.69], [3.92, 9.23, 25.88], [2.48, 12.25, 25.18], [1.41, 1.24, 38.33], [1.42, 14.43, 38.34], [0.21, 4.17, 37.76], [3.81, 14.92, 37.32], [3.85, 1.88, 37.26], [2.66, 4.89, 36.68], [1.45, 0.02, 35.99], [1.41, 2.63, 36.12], [0.24, 5.57, 35.62], [3.94, 3.34, 34.99], [3.93, 0.77, 34.94], [0.2, 14.17, 34.33], [1.37, 1.5, 33.8], [1.44, 4.12, 33.79], [2.63, 14.92, 33.23], [3.86, 2.24, 32.64], [3.8, 4.86, 32.63], [0.21, 15.63, 32.13], [1.49, 5.57, 31.52], [1.5, 3.0, 31.46], [2.64, 0.78, 30.85], [3.81, 3.71, 30.37], [1.41, 14.17, 30.32], [0.2, 1.47, 29.77], [1.45, 4.49, 29.16], [3.79, 14.91, 29.12], [2.65, 2.21, 28.64], [1.52, 0.02, 28.01], [3.93, 5.19, 28.03], [0.2, 2.95, 27.44], [3.77, 13.81, 26.61], [3.9, 0.7, 26.91], [2.61, 3.74, 26.43], [1.29, 14.74, 25.63], [2.26, 1.54, 25.1], [0.22, 4.36, 25.39]], "largest_force_eV_per_A": 0.061}, "notes_on_the_results": {"warnings": ["The crystals have begun to react or mix, and the values include that. These atoms have lost at least half of their shortest bonds to their own crystal, and are bonded to the other: 1 Si of TaSi₂ (from Si to N)."]}, "run_times": ["structure search with the learned potential PET-MAD and D3 (192 atoms): 975 s on 16 vCPUs (AMD EPYC).", "r²SCAN+rVV10 potentials and edges of a bulk crystal in our DFT code (10 atoms): 12 s on 16 vCPUs (AMD EPYC).", "HSE06 band edges of a bulk crystal in our DFT code (10 atoms): 7 s on 16 vCPUs (AMD EPYC).", "r²SCAN+rVV10 relaxation of a slab in our DFT code, 7 runs (72 to 192 atoms): 96 to 911 s each on 16 vCPUs (AMD EPYC, Intel Xeon).", "r²SCAN+rVV10 single point of a slab in our DFT code, 7 runs (72 to 192 atoms): 60 to 419 s each on 16 vCPUs (AMD EPYC, Intel Xeon)."]}